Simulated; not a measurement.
{"series": "Thermal ALD on Rh(211) with SiH4", "what_changes": "the metal's precursor", "about": "These values are gathered from the members' own records, and the series may have further members that aren't given here. A pair of members is compared in the methods that have both. The methods disagree on it if two put it in opposite orders, each by more than any stated margin, and it's otherwise too close to tell if one is within that margin. Signs are counted likewise. A percentage is null where the mean size is within the margin. Agreement between methods doesn't show that they're right.", "quantities": [{"quantity": "the lowest temperature at which the film grows, limited or not, in K", "methods_and_checks": ["Our own mean-field simulations of thermal ALD on one face of the film, every 25 °C from 50 to 650 °C, with rate constants from plane-wave DFT: rev-vdW-DF2's structures and vibrations, and each functional's single points. Doses are 10 Pa of the precursor for 2 s and 100 Pa of each co-reactant for 10 s. optB88-vdW is close kin to rev-vdW-DF2, and RPBE has no dispersion, which can give a molecule a false barrier to landing. The model has only the film's own surface and buries free carbon only where a quantity says so, so it can miss the decomposition that ends a real window. It assumes that by-products never return, so that an uphill cycle can run, that a dose of Si or B limits itself, and that just one layer of a compound film can react in a cycle, and mixes freely. It also assumes that H and a co-reactant's own species don't crowd the precursor's, though in DFT's layers they do. Many windows rest on that, so a note gives rev-vdW-DF2's value with shared crowding where it differs. Each cycle has its own list of steps, whose choice can change a carbon-bearing precursor's growth hundreds of times, and decide whether there is any. A full layer can jam, since a step's products need their whole size in it, which can give a false lack of growth. Growth can be very sensitive to those sizes: making one residue 7% smaller cut one cycle's a hundredfold, and giving fragments that differ only in H their own sizes, in place of one, moved some onsets by over 200 K, in several functionals alike. Growth counts as the film's where it's near its composition, the precursor doesn't go on depositing with its residues, and no one foreign solid stays favoured, with over one atom a nm² of its foreign elements on the face, through all the doses (in unlimited growth, the precursor's) of the last cycle, or of most of the last ones where they swing. One usually is after some dose, so a real film may be impure. Growth doesn't count as self-limited where a longer dose of the precursor, or of a co-reactant with Al or Zn, was found to raise the deposit steeply, to several layers. All four functionals put every checked deposition from a halide, a carbonyl or RuO4 too far uphill, by about half of its enthalpy's mean size, so a lack of growth, or etching, may be false even where they agree. This model missed our pass mark against published processes (70% of each outcome right, and temperatures within 50 K, better than guessing their median and 75% in order). So did an earlier version, whose cases guided its changes. It ran at its own doses, on flat faces, and is fitted to no case, but wasn't built blind to any. Growth counted, self-limited or not, at any temperature that the paper tried, unless one foreign solid stayed favoured. The figures are rev-vdW-DF2's. Its new cases are too few for a pass. Of 6 processes that grew the metal, it grew it in 3, but all of those are just old cases with one more dose. In 6 that grew an oxide or a nitride, it grew no metal, but nothing else either. For 7 precursors, its temperatures of decomposition were a mean 219 K from the published ones (42% of the absolute temperature; +162 K with its sign), or 120 K (23%; +40 K) if their carbon can become graphite, against 85 K for guessing their median. Many of the published ones are only upper bounds, and one is disputed. On the old cases, which are no test of the changes, it grew the metal in 19 of the 24 that did (RPBE in 4, and rev-vdW-DF2 in 2 if every adsorbate crowds every other), and wrongly in 3 of the 11 that didn't. It was off by 78 K (16%; +58 K) in 18 lowest reported temperatures of growth, against 47 K for guessing, and by 267 K (50%; +255 K) in 8 of decomposition, or 126 K (24%; +37 K) with graphite, against 86 K. Temperatures outside 50 to 650 °C count as those ends, and without graphite 9 of the 15 precursors didn't decompose below 650 °C. Most of the processes that grew the metal burn the ligands of Ru, Rh or Ir, and none confirms the model's growth from a chloride, or of a silicide or an aluminide. The model also missed our pass mark on published processes for Co, Cu, Ni, Pt, W and four nitrides, with no silicide or aluminide among them. They were listed beforehand, but the model was then changed after runs on closely related cycles, and a few weren't calculated. In rev-vdW-DF2 it grew the metal in 13 of 15 that did (7 if every adsorbate crowds every other, and 4 in RPBE), though two of those were only a Cu precursor's own decomposition. The count stayed at 13 until more of nitrogen's steps were added, which made it 14, but that came after these results had been seen, so the gain is no test. It grew the metal in just 2 of 12 more that had been set aside as poorer tests. It grew a conducting nitride in 2 of 10 that did, and only from 450 °C. Of 28 that gave an oxide, another nitride or nothing, it wrongly grew the conductor in 11 (4 with that crowding), and nothing in 14. With O₂ or O₃ as the only co-reactant, all 12 processes of Co, Cu, Ni and W really gave oxides, but it gave the metal in 7. It was off by a mean 122 K (23% of the absolute temperature; +89 K with its sign) in 11 lowest reported temperatures of growth, most of all on the nitrides, against 79 K for guessing their median. In 11 temperatures of decomposition, many only bounds and none on Cu or Ni, it was off by 264 K (51%; +264 K), or 135 K (26%; +84 K) with graphite, against 66 K. Those figures count as 650 °C the 2 that didn't grow below that, and the 7 that didn't decompose (1 with graphite)."], "members": [{"member": "Rh(C2H4)2(acac)", "note": "None up to 923 K in rev-vdW-DF2, r²SCAN+rVV10, optB88-vdW and RPBE. In the model all sites are alike, and each fragment and top has the best place that was found, so on this face every site can act as the step's edge, and the terraces have no paths of their own. The precursor's carbon has no sink in the model's main runs, so any that stays shuts the face, and limits the growth by assumption. A lack of deposition by the precursor alone, or a window's upper end, is therefore no sign that it's stable. In the other limit, if its carbon can also become graphite with no barrier, which may be too easy, the precursor alone first goes on depositing at 150 °C in rev-vdW-DF2. Only bare C atoms and chains become graphite, so any other fragments can jam the face, and delay that by over 100 K. Near or below the simulated amounts of C* and Si*, DFT's layers rebuild the face or react, so their saturation is unsure, and a real face may go on reacting."}, {"member": "Rh(acac)(CO)2", "note": "None up to 923 K in rev-vdW-DF2, r²SCAN+rVV10, optB88-vdW and RPBE. In the model all sites are alike, and each fragment and top has the best place that was found, so on this face every site can act as the step's edge, and the terraces have no paths of their own. As the precursor lands, a ligand already lets go of much of its hold on the metal, so its binding includes that, and its first barriers aren't those of the whole molecule. Whether a search finds such a form is partly chance, and can make similar precursors' binding differ by over 2 eV. The precursor's carbon has no sink in the model's main runs, so any that stays shuts the face, and limits the growth by assumption. A lack of deposition by the precursor alone, or a window's upper end, is therefore no sign that it's stable. In the other limit, if its carbon can also become graphite with no barrier, which may be too easy, the precursor alone first goes on depositing at 125 °C in rev-vdW-DF2. Only bare C atoms and chains become graphite, so any other fragments can jam the face, and delay that by over 100 K. Near or below the simulated amounts of C* and Si*, DFT's layers rebuild the face or react, so their saturation is unsure, and a real face may go on reacting."}, {"member": "Rh(acac)(cod)", "note": "None up to 923 K in rev-vdW-DF2, r²SCAN+rVV10, optB88-vdW and RPBE. In the model all sites are alike, and each fragment and top has the best place that was found, so on this face every site can act as the step's edge, and the terraces have no paths of their own. As the precursor lands, a ligand already lets go of much of its hold on the metal, so its binding includes that, and its first barriers aren't those of the whole molecule. Whether a search finds such a form is partly chance, and can make similar precursors' binding differ by over 2 eV. The precursor's carbon has no sink in the model's main runs, so any that stays shuts the face, and limits the growth by assumption. A lack of deposition by the precursor alone, or a window's upper end, is therefore no sign that it's stable. In the other limit, if its carbon can also become graphite with no barrier, which may be too easy, the precursor alone first goes on depositing at 275 °C in rev-vdW-DF2. Only bare C atoms and chains become graphite, so any other fragments can jam the face, and delay that by over 100 K. Near or below the simulated amounts of C* and Si*, DFT's layers rebuild the face or react, so their saturation is unsure, and a real face may go on reacting."}, {"member": "Rh(acac)3", "note": "None up to 923 K in rev-vdW-DF2, r²SCAN+rVV10, optB88-vdW and RPBE. In the model all sites are alike, and each fragment and top has the best place that was found, so on this face every site can act as the step's edge, and the terraces have no paths of their own. The precursor's carbon has no sink in the model's main runs, so any that stays shuts the face, and limits the growth by assumption. A lack of deposition by the precursor alone, or a window's upper end, is therefore no sign that it's stable. In the other limit, if its carbon can also become graphite with no barrier, which may be too easy, the precursor alone first goes on depositing at 200 °C in rev-vdW-DF2. Only bare C atoms and chains become graphite, so any other fragments can jam the face, and delay that by over 100 K. Near or below the simulated amounts of C* and Si*, DFT's layers rebuild the face or react, so their saturation is unsure, and a real face may go on reacting."}, {"member": "Rh(hfac)(CO)2", "note": "None up to 923 K in rev-vdW-DF2, r²SCAN+rVV10, optB88-vdW and RPBE. In the model all sites are alike, and each fragment and top has the best place that was found, so on this face every site can act as the step's edge, and the terraces have no paths of their own. As the precursor lands, a ligand already lets go of much of its hold on the metal, so its binding includes that, and its first barriers aren't those of the whole molecule. Whether a search finds such a form is partly chance, and can make similar precursors' binding differ by over 2 eV. The precursor's carbon has no sink in the model's main runs, so any that stays shuts the face, and limits the growth by assumption. A lack of deposition by the precursor alone, or a window's upper end, is therefore no sign that it's stable. In the other limit, if its carbon can also become graphite with no barrier, which may be too easy, the precursor alone still stops up to 650 °C in rev-vdW-DF2. Other residues, or fragments that don't reach bare C, can still shut the face, so that is no sign of stability either. Near or below the simulated amounts of Si*, DFT's layers rebuild the face or react, so their saturation is unsure, and a real face may go on reacting."}, {"member": "[RhCl(CO)2]2", "note": "With shared crowding, none. The cycles already deposit from 373 K in rev-vdW-DF2 (solid Rh3Si4), 423 K in r²SCAN+rVV10 (solid Si), 348 K in optB88-vdW (solid Si) and 398 K in RPBE (solid RhSi), and only the favouring of that solid keeps this from counting. How much of it would form wasn't calculated. In the model all sites are alike, and each fragment and top has the best place that was found, so on this face every site can act as the step's edge, and the terraces have no paths of their own. The precursor's carbon has no sink in the model's main runs, so any that stays shuts the face, and limits the growth by assumption. A lack of deposition by the precursor alone, or a window's upper end, is therefore no sign that it's stable. In the other limit, if its carbon can also become graphite with no barrier, which may be too easy, the precursor alone first goes on depositing at 175 °C in rev-vdW-DF2. Only bare C atoms and chains become graphite, so any other fragments can jam the face, and delay that by over 100 K. RhCl3 (which is assumed to be as volatile as RhI3) leaves as fast as its vapour pressure in the model allows at 475 to 575 °C in rev-vdW-DF2; 550 to 650 °C in r²SCAN+rVV10; 525 to 650 °C in optB88-vdW. That rate is an upper bound, and the pressure can be several powers of ten off, so any etching, onset or end of growth there is unsure. At 150 to 200 °C in rev-vdW-DF2; 200 to 250 °C in r²SCAN+rVV10; 125 to 200 °C in optB88-vdW growth counts as unlimited only because it's over 30 atoms a nm². It may be saturated, since one layer of Si or B can reduce about 70. At 100 to 125 °C in rev-vdW-DF2; 150 to 175 °C in r²SCAN+rVV10; 75 to 100 °C in optB88-vdW the cycles don't settle, but swing, and their mean is given. Such swings need the model's uniform layer, and may not be real. Near or below the simulated amounts of Si*, DFT's layers rebuild the face or react, so their saturation is unsure, and a real face may go on reacting.", "rev-vdW-DF2": 473.0, "r²SCAN+rVV10": 523.0, "optB88-vdW": 448.0, "RPBE": 448.0}, {"member": "[RhCl(PF3)2]2", "note": "With shared crowding, none. The cycles already deposit from 423 K in rev-vdW-DF2 (solid Si), 473 K in r²SCAN+rVV10 (solid Si), 398 K in optB88-vdW (solid Si) and 423 K in RPBE (solid RhSi), and only the favouring of that solid keeps this from counting. How much of it would form wasn't calculated. In the model all sites are alike, and each fragment and top has the best place that was found, so on this face every site can act as the step's edge, and the terraces have no paths of their own. RhCl3 (which is assumed to be as volatile as RhI3) leaves as fast as its vapour pressure in the model allows at 550 to 625 °C in r²SCAN+rVV10; 525 to 550 °C in optB88-vdW. That rate is an upper bound, and the pressure can be several powers of ten off, so any etching, onset or end of growth there is unsure. At 175 to 325 °C in rev-vdW-DF2; 225 to 400 °C in r²SCAN+rVV10; 150 to 325 °C in optB88-vdW; 200 to 275 °C in RPBE growth counts as unlimited only because it's over 30 atoms a nm². It may be saturated, since one layer of Si or B can reduce about 70. Near or below the simulated amounts of Si*, DFT's layers rebuild the face or react, so their saturation is unsure, and a real face may go on reacting.", "rev-vdW-DF2": 548.0, "r²SCAN+rVV10": 598.0, "optB88-vdW": 523.0, "RPBE": 523.0}], "agreement": {"margin": 25.0, "all methods but RPBE": {"on_each_member's_sign": {"agree": 2, "disagree": 0}, "on_each_pair's_order": {"agree": 1, "disagree": 0}}, "all methods": {"on_each_member's_sign": {"agree": 2, "disagree": 0}, "on_each_pair's_order": {"agree": 1, "disagree": 0}}, "r²SCAN+rVV10 against rev-vdW-DF2": {"on_each_member's_sign": {"agree": 2, "disagree": 0}, "on_each_pair's_order": {"agree": 1, "disagree": 0}, "mean_difference": 50.0, "mean_absolute_difference_as_percent_of_the_mean_size": 9.8, "mean_absolute_difference_in_changes_between_members_as_percent_of_their_mean_size": 0.0}, "optB88-vdW against rev-vdW-DF2": {"on_each_member's_sign": {"agree": 2, "disagree": 0}, "on_each_pair's_order": {"agree": 1, "disagree": 0}, "mean_difference": -25.0, "mean_absolute_difference_as_percent_of_the_mean_size": 4.9, "mean_absolute_difference_in_changes_between_members_as_percent_of_their_mean_size": 0.0}, "RPBE against rev-vdW-DF2": {"on_each_member's_sign": {"agree": 2, "disagree": 0}, "on_each_pair's_order": {"agree": 1, "disagree": 0}, "mean_difference": -25.0, "mean_absolute_difference_as_percent_of_the_mean_size": 4.9, "mean_absolute_difference_in_changes_between_members_as_percent_of_their_mean_size": 0.0}}}, {"quantity": "the lowest temperature at which the precursor by itself goes on depositing its metal, or a carbide, nitride, oxide or phosphide of it, in K", "methods_and_checks": ["Our own mean-field simulations of thermal ALD on one face of the film, every 25 °C from 50 to 650 °C, with rate constants from plane-wave DFT: rev-vdW-DF2's structures and vibrations, and each functional's single points. Doses are 10 Pa of the precursor for 2 s and 100 Pa of each co-reactant for 10 s. optB88-vdW is close kin to rev-vdW-DF2, and RPBE has no dispersion, which can give a molecule a false barrier to landing. The model has only the film's own surface and buries free carbon only where a quantity says so, so it can miss the decomposition that ends a real window. It assumes that by-products never return, so that an uphill cycle can run, that a dose of Si or B limits itself, and that just one layer of a compound film can react in a cycle, and mixes freely. It also assumes that H and a co-reactant's own species don't crowd the precursor's, though in DFT's layers they do. Many windows rest on that, so a note gives rev-vdW-DF2's value with shared crowding where it differs. Each cycle has its own list of steps, whose choice can change a carbon-bearing precursor's growth hundreds of times, and decide whether there is any. A full layer can jam, since a step's products need their whole size in it, which can give a false lack of growth. Growth can be very sensitive to those sizes: making one residue 7% smaller cut one cycle's a hundredfold, and giving fragments that differ only in H their own sizes, in place of one, moved some onsets by over 200 K, in several functionals alike. Growth counts as the film's where it's near its composition, the precursor doesn't go on depositing with its residues, and no one foreign solid stays favoured, with over one atom a nm² of its foreign elements on the face, through all the doses (in unlimited growth, the precursor's) of the last cycle, or of most of the last ones where they swing. One usually is after some dose, so a real film may be impure. Growth doesn't count as self-limited where a longer dose of the precursor, or of a co-reactant with Al or Zn, was found to raise the deposit steeply, to several layers. All four functionals put every checked deposition from a halide, a carbonyl or RuO4 too far uphill, by about half of its enthalpy's mean size, so a lack of growth, or etching, may be false even where they agree. This model missed our pass mark against published processes (70% of each outcome right, and temperatures within 50 K, better than guessing their median and 75% in order). So did an earlier version, whose cases guided its changes. It ran at its own doses, on flat faces, and is fitted to no case, but wasn't built blind to any. Growth counted, self-limited or not, at any temperature that the paper tried, unless one foreign solid stayed favoured. The figures are rev-vdW-DF2's. Its new cases are too few for a pass. Of 6 processes that grew the metal, it grew it in 3, but all of those are just old cases with one more dose. In 6 that grew an oxide or a nitride, it grew no metal, but nothing else either. For 7 precursors, its temperatures of decomposition were a mean 219 K from the published ones (42% of the absolute temperature; +162 K with its sign), or 120 K (23%; +40 K) if their carbon can become graphite, against 85 K for guessing their median. Many of the published ones are only upper bounds, and one is disputed. On the old cases, which are no test of the changes, it grew the metal in 19 of the 24 that did (RPBE in 4, and rev-vdW-DF2 in 2 if every adsorbate crowds every other), and wrongly in 3 of the 11 that didn't. It was off by 78 K (16%; +58 K) in 18 lowest reported temperatures of growth, against 47 K for guessing, and by 267 K (50%; +255 K) in 8 of decomposition, or 126 K (24%; +37 K) with graphite, against 86 K. Temperatures outside 50 to 650 °C count as those ends, and without graphite 9 of the 15 precursors didn't decompose below 650 °C. Most of the processes that grew the metal burn the ligands of Ru, Rh or Ir, and none confirms the model's growth from a chloride, or of a silicide or an aluminide. The model also missed our pass mark on published processes for Co, Cu, Ni, Pt, W and four nitrides, with no silicide or aluminide among them. They were listed beforehand, but the model was then changed after runs on closely related cycles, and a few weren't calculated. In rev-vdW-DF2 it grew the metal in 13 of 15 that did (7 if every adsorbate crowds every other, and 4 in RPBE), though two of those were only a Cu precursor's own decomposition. The count stayed at 13 until more of nitrogen's steps were added, which made it 14, but that came after these results had been seen, so the gain is no test. It grew the metal in just 2 of 12 more that had been set aside as poorer tests. It grew a conducting nitride in 2 of 10 that did, and only from 450 °C. Of 28 that gave an oxide, another nitride or nothing, it wrongly grew the conductor in 11 (4 with that crowding), and nothing in 14. With O₂ or O₃ as the only co-reactant, all 12 processes of Co, Cu, Ni and W really gave oxides, but it gave the metal in 7. It was off by a mean 122 K (23% of the absolute temperature; +89 K with its sign) in 11 lowest reported temperatures of growth, most of all on the nitrides, against 79 K for guessing their median. In 11 temperatures of decomposition, many only bounds and none on Cu or Ni, it was off by 264 K (51%; +264 K), or 135 K (26%; +84 K) with graphite, against 66 K. Those figures count as 650 °C the 2 that didn't grow below that, and the 7 that didn't decompose (1 with graphite)."], "members": [{"member": "Rh(C2H4)2(acac)", "note": "No temperature can be given in rev-vdW-DF2, r²SCAN+rVV10, optB88-vdW and RPBE. In the model all sites are alike, and each fragment and top has the best place that was found, so on this face every site can act as the step's edge, and the terraces have no paths of their own. The precursor's carbon has no sink in the model's main runs, so any that stays shuts the face, and limits the growth by assumption. A lack of deposition by the precursor alone, or a window's upper end, is therefore no sign that it's stable. In the other limit, if its carbon can also become graphite with no barrier, which may be too easy, the precursor alone first goes on depositing at 150 °C in rev-vdW-DF2. Only bare C atoms and chains become graphite, so any other fragments can jam the face, and delay that by over 100 K. Near or below the simulated amounts of C*, DFT's layers rebuild the face or react, so their saturation is unsure, and a real face may go on reacting."}, {"member": "Rh(acac)(CO)2", "note": "No temperature can be given in rev-vdW-DF2, r²SCAN+rVV10, optB88-vdW and RPBE. In the model all sites are alike, and each fragment and top has the best place that was found, so on this face every site can act as the step's edge, and the terraces have no paths of their own. As the precursor lands, a ligand already lets go of much of its hold on the metal, so its binding includes that, and its first barriers aren't those of the whole molecule. Whether a search finds such a form is partly chance, and can make similar precursors' binding differ by over 2 eV. The precursor's carbon has no sink in the model's main runs, so any that stays shuts the face, and limits the growth by assumption. A lack of deposition by the precursor alone, or a window's upper end, is therefore no sign that it's stable. In the other limit, if its carbon can also become graphite with no barrier, which may be too easy, the precursor alone first goes on depositing at 125 °C in rev-vdW-DF2. Only bare C atoms and chains become graphite, so any other fragments can jam the face, and delay that by over 100 K. Near or below the simulated amounts of C*, DFT's layers rebuild the face or react, so their saturation is unsure, and a real face may go on reacting."}, {"member": "Rh(acac)(cod)", "note": "No temperature can be given in rev-vdW-DF2, r²SCAN+rVV10, optB88-vdW and RPBE. In the model all sites are alike, and each fragment and top has the best place that was found, so on this face every site can act as the step's edge, and the terraces have no paths of their own. As the precursor lands, a ligand already lets go of much of its hold on the metal, so its binding includes that, and its first barriers aren't those of the whole molecule. Whether a search finds such a form is partly chance, and can make similar precursors' binding differ by over 2 eV. The precursor's carbon has no sink in the model's main runs, so any that stays shuts the face, and limits the growth by assumption. A lack of deposition by the precursor alone, or a window's upper end, is therefore no sign that it's stable. In the other limit, if its carbon can also become graphite with no barrier, which may be too easy, the precursor alone first goes on depositing at 275 °C in rev-vdW-DF2. Only bare C atoms and chains become graphite, so any other fragments can jam the face, and delay that by over 100 K. Near or below the simulated amounts of C*, DFT's layers rebuild the face or react, so their saturation is unsure, and a real face may go on reacting."}, {"member": "Rh(acac)3", "note": "No temperature can be given in rev-vdW-DF2, r²SCAN+rVV10, optB88-vdW and RPBE. In the model all sites are alike, and each fragment and top has the best place that was found, so on this face every site can act as the step's edge, and the terraces have no paths of their own. The precursor's carbon has no sink in the model's main runs, so any that stays shuts the face, and limits the growth by assumption. A lack of deposition by the precursor alone, or a window's upper end, is therefore no sign that it's stable. In the other limit, if its carbon can also become graphite with no barrier, which may be too easy, the precursor alone first goes on depositing at 200 °C in rev-vdW-DF2. Only bare C atoms and chains become graphite, so any other fragments can jam the face, and delay that by over 100 K. Near or below the simulated amounts of C*, DFT's layers rebuild the face or react, so their saturation is unsure, and a real face may go on reacting."}, {"member": "Rh(hfac)(CO)2", "note": "No temperature can be given in rev-vdW-DF2, r²SCAN+rVV10, optB88-vdW and RPBE. In the model all sites are alike, and each fragment and top has the best place that was found, so on this face every site can act as the step's edge, and the terraces have no paths of their own. As the precursor lands, a ligand already lets go of much of its hold on the metal, so its binding includes that, and its first barriers aren't those of the whole molecule. Whether a search finds such a form is partly chance, and can make similar precursors' binding differ by over 2 eV. The precursor's carbon has no sink in the model's main runs, so any that stays shuts the face, and limits the growth by assumption. A lack of deposition by the precursor alone, or a window's upper end, is therefore no sign that it's stable. In the other limit, if its carbon can also become graphite with no barrier, which may be too easy, the precursor alone still stops up to 650 °C in rev-vdW-DF2. Other residues, or fragments that don't reach bare C, can still shut the face, so that is no sign of stability either."}, {"member": "[RhCl(CO)2]2", "note": "In the model all sites are alike, and each fragment and top has the best place that was found, so on this face every site can act as the step's edge, and the terraces have no paths of their own. The precursor's carbon has no sink in the model's main runs, so any that stays shuts the face, and limits the growth by assumption. A lack of deposition by the precursor alone, or a window's upper end, is therefore no sign that it's stable. In the other limit, if its carbon can also become graphite with no barrier, which may be too easy, the precursor alone first goes on depositing at 175 °C in rev-vdW-DF2. Only bare C atoms and chains become graphite, so any other fragments can jam the face, and delay that by over 100 K. RhCl3 (which is assumed to be as volatile as RhI3) leaves as fast as its vapour pressure in the model allows at 475 to 575 °C in rev-vdW-DF2; 550 to 650 °C in r²SCAN+rVV10; 525 to 650 °C in optB88-vdW. That rate is an upper bound, and the pressure can be several powers of ten off, so any etching, onset or end of growth there is unsure.", "rev-vdW-DF2": 448.0, "r²SCAN+rVV10": 498.0, "optB88-vdW": 473.0, "RPBE": 423.0}, {"member": "[RhCl(PF3)2]2", "note": "In the model all sites are alike, and each fragment and top has the best place that was found, so on this face every site can act as the step's edge, and the terraces have no paths of their own. RhCl3 (which is assumed to be as volatile as RhI3) leaves as fast as its vapour pressure in the model allows at 550 to 625 °C in r²SCAN+rVV10; 525 to 550 °C in optB88-vdW. That rate is an upper bound, and the pressure can be several powers of ten off, so any etching, onset or end of growth there is unsure.", "rev-vdW-DF2": 573.0, "r²SCAN+rVV10": 648.0, "optB88-vdW": 573.0, "RPBE": 523.0}], "agreement": {"margin": 25.0, "all methods but RPBE": {"on_each_member's_sign": {"agree": 2, "disagree": 0}, "on_each_pair's_order": {"agree": 1, "disagree": 0}}, "all methods": {"on_each_member's_sign": {"agree": 2, "disagree": 0}, "on_each_pair's_order": {"agree": 1, "disagree": 0}}, "r²SCAN+rVV10 against rev-vdW-DF2": {"on_each_member's_sign": {"agree": 2, "disagree": 0}, "on_each_pair's_order": {"agree": 1, "disagree": 0}, "mean_difference": 62.5, "mean_absolute_difference_as_percent_of_the_mean_size": 12.2, "mean_absolute_difference_in_changes_between_members_as_percent_of_their_mean_size": 20.0}, "optB88-vdW against rev-vdW-DF2": {"on_each_member's_sign": {"agree": 2, "disagree": 0}, "on_each_pair's_order": {"agree": 1, "disagree": 0}, "mean_difference": 12.5, "mean_absolute_difference_as_percent_of_the_mean_size": 2.4, "mean_absolute_difference_in_changes_between_members_as_percent_of_their_mean_size": 20.0}, "RPBE against rev-vdW-DF2": {"on_each_member's_sign": {"agree": 2, "disagree": 0}, "on_each_pair's_order": {"agree": 1, "disagree": 0}, "mean_difference": -37.5, "mean_absolute_difference_as_percent_of_the_mean_size": 7.3, "mean_absolute_difference_in_changes_between_members_as_percent_of_their_mean_size": 20.0}}}, {"quantity": "the lowest temperature at which one dose of the precursor by itself leaves a C atom a nm² in broken ligands, in K", "methods_and_checks": ["Our own mean-field simulations of thermal ALD on one face of the film, every 25 °C from 50 to 650 °C, with rate constants from plane-wave DFT: rev-vdW-DF2's structures and vibrations, and each functional's single points. Doses are 10 Pa of the precursor for 2 s and 100 Pa of each co-reactant for 10 s. optB88-vdW is close kin to rev-vdW-DF2, and RPBE has no dispersion, which can give a molecule a false barrier to landing. The model has only the film's own surface and buries free carbon only where a quantity says so, so it can miss the decomposition that ends a real window. It assumes that by-products never return, so that an uphill cycle can run, that a dose of Si or B limits itself, and that just one layer of a compound film can react in a cycle, and mixes freely. It also assumes that H and a co-reactant's own species don't crowd the precursor's, though in DFT's layers they do. Many windows rest on that, so a note gives rev-vdW-DF2's value with shared crowding where it differs. Each cycle has its own list of steps, whose choice can change a carbon-bearing precursor's growth hundreds of times, and decide whether there is any. A full layer can jam, since a step's products need their whole size in it, which can give a false lack of growth. Growth can be very sensitive to those sizes: making one residue 7% smaller cut one cycle's a hundredfold, and giving fragments that differ only in H their own sizes, in place of one, moved some onsets by over 200 K, in several functionals alike. Growth counts as the film's where it's near its composition, the precursor doesn't go on depositing with its residues, and no one foreign solid stays favoured, with over one atom a nm² of its foreign elements on the face, through all the doses (in unlimited growth, the precursor's) of the last cycle, or of most of the last ones where they swing. One usually is after some dose, so a real film may be impure. Growth doesn't count as self-limited where a longer dose of the precursor, or of a co-reactant with Al or Zn, was found to raise the deposit steeply, to several layers. All four functionals put every checked deposition from a halide, a carbonyl or RuO4 too far uphill, by about half of its enthalpy's mean size, so a lack of growth, or etching, may be false even where they agree. This model missed our pass mark against published processes (70% of each outcome right, and temperatures within 50 K, better than guessing their median and 75% in order). So did an earlier version, whose cases guided its changes. It ran at its own doses, on flat faces, and is fitted to no case, but wasn't built blind to any. Growth counted, self-limited or not, at any temperature that the paper tried, unless one foreign solid stayed favoured. The figures are rev-vdW-DF2's. Its new cases are too few for a pass. Of 6 processes that grew the metal, it grew it in 3, but all of those are just old cases with one more dose. In 6 that grew an oxide or a nitride, it grew no metal, but nothing else either. For 7 precursors, its temperatures of decomposition were a mean 219 K from the published ones (42% of the absolute temperature; +162 K with its sign), or 120 K (23%; +40 K) if their carbon can become graphite, against 85 K for guessing their median. Many of the published ones are only upper bounds, and one is disputed. On the old cases, which are no test of the changes, it grew the metal in 19 of the 24 that did (RPBE in 4, and rev-vdW-DF2 in 2 if every adsorbate crowds every other), and wrongly in 3 of the 11 that didn't. It was off by 78 K (16%; +58 K) in 18 lowest reported temperatures of growth, against 47 K for guessing, and by 267 K (50%; +255 K) in 8 of decomposition, or 126 K (24%; +37 K) with graphite, against 86 K. Temperatures outside 50 to 650 °C count as those ends, and without graphite 9 of the 15 precursors didn't decompose below 650 °C. Most of the processes that grew the metal burn the ligands of Ru, Rh or Ir, and none confirms the model's growth from a chloride, or of a silicide or an aluminide. The model also missed our pass mark on published processes for Co, Cu, Ni, Pt, W and four nitrides, with no silicide or aluminide among them. They were listed beforehand, but the model was then changed after runs on closely related cycles, and a few weren't calculated. In rev-vdW-DF2 it grew the metal in 13 of 15 that did (7 if every adsorbate crowds every other, and 4 in RPBE), though two of those were only a Cu precursor's own decomposition. The count stayed at 13 until more of nitrogen's steps were added, which made it 14, but that came after these results had been seen, so the gain is no test. It grew the metal in just 2 of 12 more that had been set aside as poorer tests. It grew a conducting nitride in 2 of 10 that did, and only from 450 °C. Of 28 that gave an oxide, another nitride or nothing, it wrongly grew the conductor in 11 (4 with that crowding), and nothing in 14. With O₂ or O₃ as the only co-reactant, all 12 processes of Co, Cu, Ni and W really gave oxides, but it gave the metal in 7. It was off by a mean 122 K (23% of the absolute temperature; +89 K with its sign) in 11 lowest reported temperatures of growth, most of all on the nitrides, against 79 K for guessing their median. In 11 temperatures of decomposition, many only bounds and none on Cu or Ni, it was off by 264 K (51%; +264 K), or 135 K (26%; +84 K) with graphite, against 66 K. Those figures count as 650 °C the 2 that didn't grow below that, and the 7 that didn't decompose (1 with graphite)."], "members": [{"member": "Rh(C2H4)2(acac)", "note": "None up to 923 K in RPBE. Perhaps lower in rev-vdW-DF2, r²SCAN+rVV10 and optB88-vdW. In the model all sites are alike, and each fragment and top has the best place that was found, so on this face every site can act as the step's edge, and the terraces have no paths of their own. The precursor's carbon has no sink in the model's main runs, so any that stays shuts the face, and limits the growth by assumption. A lack of deposition by the precursor alone, or a window's upper end, is therefore no sign that it's stable. In the other limit, if its carbon can also become graphite with no barrier, which may be too easy, the precursor alone first goes on depositing at 150 °C in rev-vdW-DF2. Only bare C atoms and chains become graphite, so any other fragments can jam the face, and delay that by over 100 K. Near or below the simulated amounts of C*, DFT's layers rebuild the face or react, so their saturation is unsure, and a real face may go on reacting.", "rev-vdW-DF2": 323.0, "r²SCAN+rVV10": 323.0, "optB88-vdW": 323.0}, {"member": "Rh(acac)(CO)2", "note": "Perhaps lower in rev-vdW-DF2, r²SCAN+rVV10, optB88-vdW and RPBE. In the model all sites are alike, and each fragment and top has the best place that was found, so on this face every site can act as the step's edge, and the terraces have no paths of their own. As the precursor lands, a ligand already lets go of much of its hold on the metal, so its binding includes that, and its first barriers aren't those of the whole molecule. Whether a search finds such a form is partly chance, and can make similar precursors' binding differ by over 2 eV. The precursor's carbon has no sink in the model's main runs, so any that stays shuts the face, and limits the growth by assumption. A lack of deposition by the precursor alone, or a window's upper end, is therefore no sign that it's stable. In the other limit, if its carbon can also become graphite with no barrier, which may be too easy, the precursor alone first goes on depositing at 125 °C in rev-vdW-DF2. Only bare C atoms and chains become graphite, so any other fragments can jam the face, and delay that by over 100 K. Near or below the simulated amounts of C*, DFT's layers rebuild the face or react, so their saturation is unsure, and a real face may go on reacting.", "rev-vdW-DF2": 323.0, "r²SCAN+rVV10": 323.0, "optB88-vdW": 323.0, "RPBE": 323.0}, {"member": "Rh(acac)(cod)", "note": "Perhaps lower in rev-vdW-DF2, r²SCAN+rVV10, optB88-vdW and RPBE. In the model all sites are alike, and each fragment and top has the best place that was found, so on this face every site can act as the step's edge, and the terraces have no paths of their own. As the precursor lands, a ligand already lets go of much of its hold on the metal, so its binding includes that, and its first barriers aren't those of the whole molecule. Whether a search finds such a form is partly chance, and can make similar precursors' binding differ by over 2 eV. The precursor's carbon has no sink in the model's main runs, so any that stays shuts the face, and limits the growth by assumption. A lack of deposition by the precursor alone, or a window's upper end, is therefore no sign that it's stable. In the other limit, if its carbon can also become graphite with no barrier, which may be too easy, the precursor alone first goes on depositing at 275 °C in rev-vdW-DF2. Only bare C atoms and chains become graphite, so any other fragments can jam the face, and delay that by over 100 K. Near or below the simulated amounts of C*, DFT's layers rebuild the face or react, so their saturation is unsure, and a real face may go on reacting.", "rev-vdW-DF2": 323.0, "r²SCAN+rVV10": 323.0, "optB88-vdW": 323.0, "RPBE": 323.0}, {"member": "Rh(acac)3", "note": "None up to 923 K in RPBE. Perhaps lower in rev-vdW-DF2, r²SCAN+rVV10 and optB88-vdW. In the model all sites are alike, and each fragment and top has the best place that was found, so on this face every site can act as the step's edge, and the terraces have no paths of their own. The precursor's carbon has no sink in the model's main runs, so any that stays shuts the face, and limits the growth by assumption. A lack of deposition by the precursor alone, or a window's upper end, is therefore no sign that it's stable. In the other limit, if its carbon can also become graphite with no barrier, which may be too easy, the precursor alone first goes on depositing at 200 °C in rev-vdW-DF2. Only bare C atoms and chains become graphite, so any other fragments can jam the face, and delay that by over 100 K. Near or below the simulated amounts of C*, DFT's layers rebuild the face or react, so their saturation is unsure, and a real face may go on reacting.", "rev-vdW-DF2": 323.0, "r²SCAN+rVV10": 323.0, "optB88-vdW": 323.0}, {"member": "Rh(hfac)(CO)2", "note": "Perhaps lower in rev-vdW-DF2, r²SCAN+rVV10, optB88-vdW and RPBE. In the model all sites are alike, and each fragment and top has the best place that was found, so on this face every site can act as the step's edge, and the terraces have no paths of their own. As the precursor lands, a ligand already lets go of much of its hold on the metal, so its binding includes that, and its first barriers aren't those of the whole molecule. Whether a search finds such a form is partly chance, and can make similar precursors' binding differ by over 2 eV. The precursor's carbon has no sink in the model's main runs, so any that stays shuts the face, and limits the growth by assumption. A lack of deposition by the precursor alone, or a window's upper end, is therefore no sign that it's stable. In the other limit, if its carbon can also become graphite with no barrier, which may be too easy, the precursor alone still stops up to 650 °C in rev-vdW-DF2. Other residues, or fragments that don't reach bare C, can still shut the face, so that is no sign of stability either.", "rev-vdW-DF2": 323.0, "r²SCAN+rVV10": 323.0, "optB88-vdW": 323.0, "RPBE": 323.0}, {"member": "[RhCl(CO)2]2", "note": "None up to 923 K in rev-vdW-DF2, r²SCAN+rVV10, optB88-vdW and RPBE. In the model all sites are alike, and each fragment and top has the best place that was found, so on this face every site can act as the step's edge, and the terraces have no paths of their own. The precursor's carbon has no sink in the model's main runs, so any that stays shuts the face, and limits the growth by assumption. A lack of deposition by the precursor alone, or a window's upper end, is therefore no sign that it's stable. In the other limit, if its carbon can also become graphite with no barrier, which may be too easy, the precursor alone first goes on depositing at 175 °C in rev-vdW-DF2. Only bare C atoms and chains become graphite, so any other fragments can jam the face, and delay that by over 100 K. RhCl3 (which is assumed to be as volatile as RhI3) leaves as fast as its vapour pressure in the model allows at 475 to 575 °C in rev-vdW-DF2; 550 to 650 °C in r²SCAN+rVV10; 525 to 650 °C in optB88-vdW. That rate is an upper bound, and the pressure can be several powers of ten off, so any etching, onset or end of growth there is unsure."}], "agreement": {"margin": 25.0, "all methods but RPBE": {"on_each_member's_sign": {"agree": 5, "disagree": 0}, "on_each_pair's_order": {"agree": 0, "disagree": 0, "too_close_to_tell": 10}}, "all methods": {"on_each_member's_sign": {"agree": 5, "disagree": 0}, "on_each_pair's_order": {"agree": 0, "disagree": 0, "too_close_to_tell": 10}}, "r²SCAN+rVV10 against rev-vdW-DF2": {"on_each_member's_sign": {"agree": 5, "disagree": 0}, "on_each_pair's_order": {"agree": 0, "disagree": 0, "too_close_to_tell": 10}, "mean_difference": 0.0, "mean_absolute_difference_as_percent_of_the_mean_size": 0.0, "mean_absolute_difference_in_changes_between_members_as_percent_of_their_mean_size": null}, "optB88-vdW against rev-vdW-DF2": {"on_each_member's_sign": {"agree": 5, "disagree": 0}, "on_each_pair's_order": {"agree": 0, "disagree": 0, "too_close_to_tell": 10}, "mean_difference": 0.0, "mean_absolute_difference_as_percent_of_the_mean_size": 0.0, "mean_absolute_difference_in_changes_between_members_as_percent_of_their_mean_size": null}, "RPBE against rev-vdW-DF2": {"on_each_member's_sign": {"agree": 3, "disagree": 0}, "on_each_pair's_order": {"agree": 0, "disagree": 0, "too_close_to_tell": 3}, "mean_difference": 0.0, "mean_absolute_difference_as_percent_of_the_mean_size": 0.0, "mean_absolute_difference_in_changes_between_members_as_percent_of_their_mean_size": null}}}, {"quantity": "the lowest temperature at which the precursor by itself goes on depositing if its carbon can also become graphite with no barrier, in K", "methods_and_checks": ["Our own mean-field simulations of thermal ALD on one face of the film, every 25 °C from 50 to 650 °C, with rate constants from plane-wave DFT: rev-vdW-DF2's structures and vibrations, and each functional's single points. Doses are 10 Pa of the precursor for 2 s and 100 Pa of each co-reactant for 10 s. optB88-vdW is close kin to rev-vdW-DF2, and RPBE has no dispersion, which can give a molecule a false barrier to landing. The model has only the film's own surface and buries free carbon only where a quantity says so, so it can miss the decomposition that ends a real window. It assumes that by-products never return, so that an uphill cycle can run, that a dose of Si or B limits itself, and that just one layer of a compound film can react in a cycle, and mixes freely. It also assumes that H and a co-reactant's own species don't crowd the precursor's, though in DFT's layers they do. Many windows rest on that, so a note gives rev-vdW-DF2's value with shared crowding where it differs. Each cycle has its own list of steps, whose choice can change a carbon-bearing precursor's growth hundreds of times, and decide whether there is any. A full layer can jam, since a step's products need their whole size in it, which can give a false lack of growth. Growth can be very sensitive to those sizes: making one residue 7% smaller cut one cycle's a hundredfold, and giving fragments that differ only in H their own sizes, in place of one, moved some onsets by over 200 K, in several functionals alike. Growth counts as the film's where it's near its composition, the precursor doesn't go on depositing with its residues, and no one foreign solid stays favoured, with over one atom a nm² of its foreign elements on the face, through all the doses (in unlimited growth, the precursor's) of the last cycle, or of most of the last ones where they swing. One usually is after some dose, so a real film may be impure. Growth doesn't count as self-limited where a longer dose of the precursor, or of a co-reactant with Al or Zn, was found to raise the deposit steeply, to several layers. All four functionals put every checked deposition from a halide, a carbonyl or RuO4 too far uphill, by about half of its enthalpy's mean size, so a lack of growth, or etching, may be false even where they agree. This model missed our pass mark against published processes (70% of each outcome right, and temperatures within 50 K, better than guessing their median and 75% in order). So did an earlier version, whose cases guided its changes. It ran at its own doses, on flat faces, and is fitted to no case, but wasn't built blind to any. Growth counted, self-limited or not, at any temperature that the paper tried, unless one foreign solid stayed favoured. The figures are rev-vdW-DF2's. Its new cases are too few for a pass. Of 6 processes that grew the metal, it grew it in 3, but all of those are just old cases with one more dose. In 6 that grew an oxide or a nitride, it grew no metal, but nothing else either. For 7 precursors, its temperatures of decomposition were a mean 219 K from the published ones (42% of the absolute temperature; +162 K with its sign), or 120 K (23%; +40 K) if their carbon can become graphite, against 85 K for guessing their median. Many of the published ones are only upper bounds, and one is disputed. On the old cases, which are no test of the changes, it grew the metal in 19 of the 24 that did (RPBE in 4, and rev-vdW-DF2 in 2 if every adsorbate crowds every other), and wrongly in 3 of the 11 that didn't. It was off by 78 K (16%; +58 K) in 18 lowest reported temperatures of growth, against 47 K for guessing, and by 267 K (50%; +255 K) in 8 of decomposition, or 126 K (24%; +37 K) with graphite, against 86 K. Temperatures outside 50 to 650 °C count as those ends, and without graphite 9 of the 15 precursors didn't decompose below 650 °C. Most of the processes that grew the metal burn the ligands of Ru, Rh or Ir, and none confirms the model's growth from a chloride, or of a silicide or an aluminide. The model also missed our pass mark on published processes for Co, Cu, Ni, Pt, W and four nitrides, with no silicide or aluminide among them. They were listed beforehand, but the model was then changed after runs on closely related cycles, and a few weren't calculated. In rev-vdW-DF2 it grew the metal in 13 of 15 that did (7 if every adsorbate crowds every other, and 4 in RPBE), though two of those were only a Cu precursor's own decomposition. The count stayed at 13 until more of nitrogen's steps were added, which made it 14, but that came after these results had been seen, so the gain is no test. It grew the metal in just 2 of 12 more that had been set aside as poorer tests. It grew a conducting nitride in 2 of 10 that did, and only from 450 °C. Of 28 that gave an oxide, another nitride or nothing, it wrongly grew the conductor in 11 (4 with that crowding), and nothing in 14. With O₂ or O₃ as the only co-reactant, all 12 processes of Co, Cu, Ni and W really gave oxides, but it gave the metal in 7. It was off by a mean 122 K (23% of the absolute temperature; +89 K with its sign) in 11 lowest reported temperatures of growth, most of all on the nitrides, against 79 K for guessing their median. In 11 temperatures of decomposition, many only bounds and none on Cu or Ni, it was off by 264 K (51%; +264 K), or 135 K (26%; +84 K) with graphite, against 66 K. Those figures count as 650 °C the 2 that didn't grow below that, and the 7 that didn't decompose (1 with graphite)."], "members": [{"member": "Rh(C2H4)2(acac)", "note": "No temperature can be given in RPBE. In the model all sites are alike, and each fragment and top has the best place that was found, so on this face every site can act as the step's edge, and the terraces have no paths of their own. The precursor's carbon has no sink in the model's main runs, so any that stays shuts the face, and limits the growth by assumption. A lack of deposition by the precursor alone, or a window's upper end, is therefore no sign that it's stable. In the other limit, if its carbon can also become graphite with no barrier, which may be too easy, the precursor alone first goes on depositing at 150 °C in rev-vdW-DF2. Only bare C atoms and chains become graphite, so any other fragments can jam the face, and delay that by over 100 K. Near or below the simulated amounts of C*, DFT's layers rebuild the face or react, so their saturation is unsure, and a real face may go on reacting.", "rev-vdW-DF2": 423.0, "r²SCAN+rVV10": 448.0, "optB88-vdW": 423.0}, {"member": "Rh(acac)(CO)2", "note": "In the model all sites are alike, and each fragment and top has the best place that was found, so on this face every site can act as the step's edge, and the terraces have no paths of their own. As the precursor lands, a ligand already lets go of much of its hold on the metal, so its binding includes that, and its first barriers aren't those of the whole molecule. Whether a search finds such a form is partly chance, and can make similar precursors' binding differ by over 2 eV. The precursor's carbon has no sink in the model's main runs, so any that stays shuts the face, and limits the growth by assumption. A lack of deposition by the precursor alone, or a window's upper end, is therefore no sign that it's stable. In the other limit, if its carbon can also become graphite with no barrier, which may be too easy, the precursor alone first goes on depositing at 125 °C in rev-vdW-DF2. Only bare C atoms and chains become graphite, so any other fragments can jam the face, and delay that by over 100 K. Near or below the simulated amounts of C*, DFT's layers rebuild the face or react, so their saturation is unsure, and a real face may go on reacting.", "rev-vdW-DF2": 398.0, "r²SCAN+rVV10": 423.0, "optB88-vdW": 423.0, "RPBE": 398.0}, {"member": "Rh(acac)(cod)", "note": "No temperature can be given in RPBE. In the model all sites are alike, and each fragment and top has the best place that was found, so on this face every site can act as the step's edge, and the terraces have no paths of their own. As the precursor lands, a ligand already lets go of much of its hold on the metal, so its binding includes that, and its first barriers aren't those of the whole molecule. Whether a search finds such a form is partly chance, and can make similar precursors' binding differ by over 2 eV. The precursor's carbon has no sink in the model's main runs, so any that stays shuts the face, and limits the growth by assumption. A lack of deposition by the precursor alone, or a window's upper end, is therefore no sign that it's stable. In the other limit, if its carbon can also become graphite with no barrier, which may be too easy, the precursor alone first goes on depositing at 275 °C in rev-vdW-DF2. Only bare C atoms and chains become graphite, so any other fragments can jam the face, and delay that by over 100 K. Near or below the simulated amounts of C*, DFT's layers rebuild the face or react, so their saturation is unsure, and a real face may go on reacting.", "rev-vdW-DF2": 548.0, "r²SCAN+rVV10": 623.0, "optB88-vdW": 523.0}, {"member": "Rh(acac)3", "note": "No temperature can be given in RPBE. In the model all sites are alike, and each fragment and top has the best place that was found, so on this face every site can act as the step's edge, and the terraces have no paths of their own. The precursor's carbon has no sink in the model's main runs, so any that stays shuts the face, and limits the growth by assumption. A lack of deposition by the precursor alone, or a window's upper end, is therefore no sign that it's stable. In the other limit, if its carbon can also become graphite with no barrier, which may be too easy, the precursor alone first goes on depositing at 200 °C in rev-vdW-DF2. Only bare C atoms and chains become graphite, so any other fragments can jam the face, and delay that by over 100 K. Near or below the simulated amounts of C*, DFT's layers rebuild the face or react, so their saturation is unsure, and a real face may go on reacting.", "rev-vdW-DF2": 473.0, "r²SCAN+rVV10": 523.0, "optB88-vdW": 473.0}, {"member": "Rh(hfac)(CO)2", "note": "No temperature can be given in rev-vdW-DF2, optB88-vdW and RPBE. In the model all sites are alike, and each fragment and top has the best place that was found, so on this face every site can act as the step's edge, and the terraces have no paths of their own. As the precursor lands, a ligand already lets go of much of its hold on the metal, so its binding includes that, and its first barriers aren't those of the whole molecule. Whether a search finds such a form is partly chance, and can make similar precursors' binding differ by over 2 eV. The precursor's carbon has no sink in the model's main runs, so any that stays shuts the face, and limits the growth by assumption. A lack of deposition by the precursor alone, or a window's upper end, is therefore no sign that it's stable. In the other limit, if its carbon can also become graphite with no barrier, which may be too easy, the precursor alone still stops up to 650 °C in rev-vdW-DF2. Other residues, or fragments that don't reach bare C, can still shut the face, so that is no sign of stability either.", "r²SCAN+rVV10": 923.0}, {"member": "[RhCl(CO)2]2", "note": "In the model all sites are alike, and each fragment and top has the best place that was found, so on this face every site can act as the step's edge, and the terraces have no paths of their own. The precursor's carbon has no sink in the model's main runs, so any that stays shuts the face, and limits the growth by assumption. A lack of deposition by the precursor alone, or a window's upper end, is therefore no sign that it's stable. In the other limit, if its carbon can also become graphite with no barrier, which may be too easy, the precursor alone first goes on depositing at 175 °C in rev-vdW-DF2. Only bare C atoms and chains become graphite, so any other fragments can jam the face, and delay that by over 100 K. RhCl3 (which is assumed to be as volatile as RhI3) leaves as fast as its vapour pressure in the model allows at 475 to 575 °C in rev-vdW-DF2; 550 to 650 °C in r²SCAN+rVV10; 525 to 650 °C in optB88-vdW. That rate is an upper bound, and the pressure can be several powers of ten off, so any etching, onset or end of growth there is unsure.", "rev-vdW-DF2": 448.0, "r²SCAN+rVV10": 498.0, "optB88-vdW": 473.0, "RPBE": 423.0}], "agreement": {"margin": 25.0, "all methods but RPBE": {"on_each_member's_sign": {"agree": 5, "disagree": 0}, "on_each_pair's_order": {"agree": 7, "disagree": 0, "too_close_to_tell": 3}}, "all methods": {"on_each_member's_sign": {"agree": 5, "disagree": 0}, "on_each_pair's_order": {"agree": 6, "disagree": 0, "too_close_to_tell": 4}}, "rev-vdW-DF2 against r²SCAN+rVV10": {"on_each_member's_sign": {"agree": 5, "disagree": 0}, "on_each_pair's_order": {"agree": 7, "disagree": 0, "too_close_to_tell": 3}, "mean_difference": -45.0, "mean_absolute_difference_as_percent_of_the_mean_size": 8.9, "mean_absolute_difference_in_changes_between_members_as_percent_of_their_mean_size": 26.3}, "optB88-vdW against r²SCAN+rVV10": {"on_each_member's_sign": {"agree": 5, "disagree": 0}, "on_each_pair's_order": {"agree": 8, "disagree": 0, "too_close_to_tell": 2}, "mean_difference": -40.0, "mean_absolute_difference_as_percent_of_the_mean_size": 8.0, "mean_absolute_difference_in_changes_between_members_as_percent_of_their_mean_size": 47.4}, "RPBE against r²SCAN+rVV10": {"on_each_member's_sign": {"agree": 2, "disagree": 0}, "on_each_pair's_order": {"agree": 0, "disagree": 0, "too_close_to_tell": 1}, "mean_difference": -50.0, "mean_absolute_difference_as_percent_of_the_mean_size": 10.9, "mean_absolute_difference_in_changes_between_members_as_percent_of_their_mean_size": 66.7}}}, {"quantity": "the width of the film's window of self-limited growth up to 400 °C, in K (25 for each temperature in it)", "methods_and_checks": ["Our own mean-field simulations of thermal ALD on one face of the film, every 25 °C from 50 to 650 °C, with rate constants from plane-wave DFT: rev-vdW-DF2's structures and vibrations, and each functional's single points. Doses are 10 Pa of the precursor for 2 s and 100 Pa of each co-reactant for 10 s. optB88-vdW is close kin to rev-vdW-DF2, and RPBE has no dispersion, which can give a molecule a false barrier to landing. The model has only the film's own surface and buries free carbon only where a quantity says so, so it can miss the decomposition that ends a real window. It assumes that by-products never return, so that an uphill cycle can run, that a dose of Si or B limits itself, and that just one layer of a compound film can react in a cycle, and mixes freely. It also assumes that H and a co-reactant's own species don't crowd the precursor's, though in DFT's layers they do. Many windows rest on that, so a note gives rev-vdW-DF2's value with shared crowding where it differs. Each cycle has its own list of steps, whose choice can change a carbon-bearing precursor's growth hundreds of times, and decide whether there is any. A full layer can jam, since a step's products need their whole size in it, which can give a false lack of growth. Growth can be very sensitive to those sizes: making one residue 7% smaller cut one cycle's a hundredfold, and giving fragments that differ only in H their own sizes, in place of one, moved some onsets by over 200 K, in several functionals alike. Growth counts as the film's where it's near its composition, the precursor doesn't go on depositing with its residues, and no one foreign solid stays favoured, with over one atom a nm² of its foreign elements on the face, through all the doses (in unlimited growth, the precursor's) of the last cycle, or of most of the last ones where they swing. One usually is after some dose, so a real film may be impure. Growth doesn't count as self-limited where a longer dose of the precursor, or of a co-reactant with Al or Zn, was found to raise the deposit steeply, to several layers. All four functionals put every checked deposition from a halide, a carbonyl or RuO4 too far uphill, by about half of its enthalpy's mean size, so a lack of growth, or etching, may be false even where they agree. This model missed our pass mark against published processes (70% of each outcome right, and temperatures within 50 K, better than guessing their median and 75% in order). So did an earlier version, whose cases guided its changes. It ran at its own doses, on flat faces, and is fitted to no case, but wasn't built blind to any. Growth counted, self-limited or not, at any temperature that the paper tried, unless one foreign solid stayed favoured. The figures are rev-vdW-DF2's. Its new cases are too few for a pass. Of 6 processes that grew the metal, it grew it in 3, but all of those are just old cases with one more dose. In 6 that grew an oxide or a nitride, it grew no metal, but nothing else either. For 7 precursors, its temperatures of decomposition were a mean 219 K from the published ones (42% of the absolute temperature; +162 K with its sign), or 120 K (23%; +40 K) if their carbon can become graphite, against 85 K for guessing their median. Many of the published ones are only upper bounds, and one is disputed. On the old cases, which are no test of the changes, it grew the metal in 19 of the 24 that did (RPBE in 4, and rev-vdW-DF2 in 2 if every adsorbate crowds every other), and wrongly in 3 of the 11 that didn't. It was off by 78 K (16%; +58 K) in 18 lowest reported temperatures of growth, against 47 K for guessing, and by 267 K (50%; +255 K) in 8 of decomposition, or 126 K (24%; +37 K) with graphite, against 86 K. Temperatures outside 50 to 650 °C count as those ends, and without graphite 9 of the 15 precursors didn't decompose below 650 °C. Most of the processes that grew the metal burn the ligands of Ru, Rh or Ir, and none confirms the model's growth from a chloride, or of a silicide or an aluminide. The model also missed our pass mark on published processes for Co, Cu, Ni, Pt, W and four nitrides, with no silicide or aluminide among them. They were listed beforehand, but the model was then changed after runs on closely related cycles, and a few weren't calculated. In rev-vdW-DF2 it grew the metal in 13 of 15 that did (7 if every adsorbate crowds every other, and 4 in RPBE), though two of those were only a Cu precursor's own decomposition. The count stayed at 13 until more of nitrogen's steps were added, which made it 14, but that came after these results had been seen, so the gain is no test. It grew the metal in just 2 of 12 more that had been set aside as poorer tests. It grew a conducting nitride in 2 of 10 that did, and only from 450 °C. Of 28 that gave an oxide, another nitride or nothing, it wrongly grew the conductor in 11 (4 with that crowding), and nothing in 14. With O₂ or O₃ as the only co-reactant, all 12 processes of Co, Cu, Ni and W really gave oxides, but it gave the metal in 7. It was off by a mean 122 K (23% of the absolute temperature; +89 K with its sign) in 11 lowest reported temperatures of growth, most of all on the nitrides, against 79 K for guessing their median. In 11 temperatures of decomposition, many only bounds and none on Cu or Ni, it was off by 264 K (51%; +264 K), or 135 K (26%; +84 K) with graphite, against 66 K. Those figures count as 650 °C the 2 that didn't grow below that, and the 7 that didn't decompose (1 with graphite)."], "members": [{"member": "Rh(C2H4)2(acac)", "note": "In the model all sites are alike, and each fragment and top has the best place that was found, so on this face every site can act as the step's edge, and the terraces have no paths of their own. The precursor's carbon has no sink in the model's main runs, so any that stays shuts the face, and limits the growth by assumption. A lack of deposition by the precursor alone, or a window's upper end, is therefore no sign that it's stable. In the other limit, if its carbon can also become graphite with no barrier, which may be too easy, the precursor alone first goes on depositing at 150 °C in rev-vdW-DF2. Only bare C atoms and chains become graphite, so any other fragments can jam the face, and delay that by over 100 K. Near or below the simulated amounts of C* and Si*, DFT's layers rebuild the face or react, so their saturation is unsure, and a real face may go on reacting.", "rev-vdW-DF2": 0.0, "r²SCAN+rVV10": 0.0, "optB88-vdW": 0.0, "RPBE": 0.0}, {"member": "Rh(acac)(CO)2", "note": "In the model all sites are alike, and each fragment and top has the best place that was found, so on this face every site can act as the step's edge, and the terraces have no paths of their own. As the precursor lands, a ligand already lets go of much of its hold on the metal, so its binding includes that, and its first barriers aren't those of the whole molecule. Whether a search finds such a form is partly chance, and can make similar precursors' binding differ by over 2 eV. The precursor's carbon has no sink in the model's main runs, so any that stays shuts the face, and limits the growth by assumption. A lack of deposition by the precursor alone, or a window's upper end, is therefore no sign that it's stable. In the other limit, if its carbon can also become graphite with no barrier, which may be too easy, the precursor alone first goes on depositing at 125 °C in rev-vdW-DF2. Only bare C atoms and chains become graphite, so any other fragments can jam the face, and delay that by over 100 K. Near or below the simulated amounts of C* and Si*, DFT's layers rebuild the face or react, so their saturation is unsure, and a real face may go on reacting.", "rev-vdW-DF2": 0.0, "r²SCAN+rVV10": 0.0, "optB88-vdW": 0.0, "RPBE": 0.0}, {"member": "Rh(acac)(cod)", "note": "In the model all sites are alike, and each fragment and top has the best place that was found, so on this face every site can act as the step's edge, and the terraces have no paths of their own. As the precursor lands, a ligand already lets go of much of its hold on the metal, so its binding includes that, and its first barriers aren't those of the whole molecule. Whether a search finds such a form is partly chance, and can make similar precursors' binding differ by over 2 eV. The precursor's carbon has no sink in the model's main runs, so any that stays shuts the face, and limits the growth by assumption. A lack of deposition by the precursor alone, or a window's upper end, is therefore no sign that it's stable. In the other limit, if its carbon can also become graphite with no barrier, which may be too easy, the precursor alone first goes on depositing at 275 °C in rev-vdW-DF2. Only bare C atoms and chains become graphite, so any other fragments can jam the face, and delay that by over 100 K. Near or below the simulated amounts of C* and Si*, DFT's layers rebuild the face or react, so their saturation is unsure, and a real face may go on reacting.", "rev-vdW-DF2": 0.0, "r²SCAN+rVV10": 0.0, "optB88-vdW": 0.0, "RPBE": 0.0}, {"member": "Rh(acac)3", "note": "In the model all sites are alike, and each fragment and top has the best place that was found, so on this face every site can act as the step's edge, and the terraces have no paths of their own. The precursor's carbon has no sink in the model's main runs, so any that stays shuts the face, and limits the growth by assumption. A lack of deposition by the precursor alone, or a window's upper end, is therefore no sign that it's stable. In the other limit, if its carbon can also become graphite with no barrier, which may be too easy, the precursor alone first goes on depositing at 200 °C in rev-vdW-DF2. Only bare C atoms and chains become graphite, so any other fragments can jam the face, and delay that by over 100 K. Near or below the simulated amounts of C* and Si*, DFT's layers rebuild the face or react, so their saturation is unsure, and a real face may go on reacting.", "rev-vdW-DF2": 0.0, "r²SCAN+rVV10": 0.0, "optB88-vdW": 0.0, "RPBE": 0.0}, {"member": "Rh(hfac)(CO)2", "note": "In the model all sites are alike, and each fragment and top has the best place that was found, so on this face every site can act as the step's edge, and the terraces have no paths of their own. As the precursor lands, a ligand already lets go of much of its hold on the metal, so its binding includes that, and its first barriers aren't those of the whole molecule. Whether a search finds such a form is partly chance, and can make similar precursors' binding differ by over 2 eV. The precursor's carbon has no sink in the model's main runs, so any that stays shuts the face, and limits the growth by assumption. A lack of deposition by the precursor alone, or a window's upper end, is therefore no sign that it's stable. In the other limit, if its carbon can also become graphite with no barrier, which may be too easy, the precursor alone still stops up to 650 °C in rev-vdW-DF2. Other residues, or fragments that don't reach bare C, can still shut the face, so that is no sign of stability either. Near or below the simulated amounts of Si*, DFT's layers rebuild the face or react, so their saturation is unsure, and a real face may go on reacting.", "rev-vdW-DF2": 0.0, "r²SCAN+rVV10": 0.0, "optB88-vdW": 0.0, "RPBE": 0.0}, {"member": "[RhCl(CO)2]2", "note": "In the model all sites are alike, and each fragment and top has the best place that was found, so on this face every site can act as the step's edge, and the terraces have no paths of their own. The precursor's carbon has no sink in the model's main runs, so any that stays shuts the face, and limits the growth by assumption. A lack of deposition by the precursor alone, or a window's upper end, is therefore no sign that it's stable. In the other limit, if its carbon can also become graphite with no barrier, which may be too easy, the precursor alone first goes on depositing at 175 °C in rev-vdW-DF2. Only bare C atoms and chains become graphite, so any other fragments can jam the face, and delay that by over 100 K. RhCl3 (which is assumed to be as volatile as RhI3) leaves as fast as its vapour pressure in the model allows at 475 to 575 °C in rev-vdW-DF2; 550 to 650 °C in r²SCAN+rVV10; 525 to 650 °C in optB88-vdW. That rate is an upper bound, and the pressure can be several powers of ten off, so any etching, onset or end of growth there is unsure. At 150 to 200 °C in rev-vdW-DF2; 200 to 250 °C in r²SCAN+rVV10; 125 to 200 °C in optB88-vdW growth counts as unlimited only because it's over 30 atoms a nm². It may be saturated, since one layer of Si or B can reduce about 70. At 100 to 125 °C in rev-vdW-DF2; 150 to 175 °C in r²SCAN+rVV10; 75 to 100 °C in optB88-vdW the cycles don't settle, but swing, and their mean is given. Such swings need the model's uniform layer, and may not be real. Near or below the simulated amounts of Si*, DFT's layers rebuild the face or react, so their saturation is unsure, and a real face may go on reacting.", "rev-vdW-DF2": 0.0, "r²SCAN+rVV10": 0.0, "optB88-vdW": 0.0, "RPBE": 0.0}, {"member": "[RhCl(PF3)2]2", "note": "In the model all sites are alike, and each fragment and top has the best place that was found, so on this face every site can act as the step's edge, and the terraces have no paths of their own. RhCl3 (which is assumed to be as volatile as RhI3) leaves as fast as its vapour pressure in the model allows at 550 to 625 °C in r²SCAN+rVV10; 525 to 550 °C in optB88-vdW. That rate is an upper bound, and the pressure can be several powers of ten off, so any etching, onset or end of growth there is unsure. At 175 to 325 °C in rev-vdW-DF2; 225 to 400 °C in r²SCAN+rVV10; 150 to 325 °C in optB88-vdW; 200 to 275 °C in RPBE growth counts as unlimited only because it's over 30 atoms a nm². It may be saturated, since one layer of Si or B can reduce about 70. Near or below the simulated amounts of Si*, DFT's layers rebuild the face or react, so their saturation is unsure, and a real face may go on reacting.", "rev-vdW-DF2": 0.0, "r²SCAN+rVV10": 0.0, "optB88-vdW": 0.0, "RPBE": 0.0}], "agreement": {"margin": 25.0, "all methods but RPBE": {"on_each_member's_sign": {"agree": 0, "disagree": 0, "too_close_to_tell": 7}, "on_each_pair's_order": {"agree": 0, "disagree": 0, "too_close_to_tell": 21}}, "all methods": {"on_each_member's_sign": {"agree": 0, "disagree": 0, "too_close_to_tell": 7}, "on_each_pair's_order": {"agree": 0, "disagree": 0, "too_close_to_tell": 21}}, "r²SCAN+rVV10 against rev-vdW-DF2": {"on_each_member's_sign": {"agree": 0, "disagree": 0, "too_close_to_tell": 7}, "on_each_pair's_order": {"agree": 0, "disagree": 0, "too_close_to_tell": 21}, "mean_difference": 0.0, "mean_absolute_difference_as_percent_of_the_mean_size": null, "mean_absolute_difference_in_changes_between_members_as_percent_of_their_mean_size": null}, "optB88-vdW against rev-vdW-DF2": {"on_each_member's_sign": {"agree": 0, "disagree": 0, "too_close_to_tell": 7}, "on_each_pair's_order": {"agree": 0, "disagree": 0, "too_close_to_tell": 21}, "mean_difference": 0.0, "mean_absolute_difference_as_percent_of_the_mean_size": null, "mean_absolute_difference_in_changes_between_members_as_percent_of_their_mean_size": null}, "RPBE against rev-vdW-DF2": {"on_each_member's_sign": {"agree": 0, "disagree": 0, "too_close_to_tell": 7}, "on_each_pair's_order": {"agree": 0, "disagree": 0, "too_close_to_tell": 21}, "mean_difference": 0.0, "mean_absolute_difference_as_percent_of_the_mean_size": null, "mean_absolute_difference_in_changes_between_members_as_percent_of_their_mean_size": null}}}]}